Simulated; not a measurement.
{"formula": "AgCrF7", "space_group": "Pnma", "property": "magnetic ground state among collinear orders", "method": {"name": "r²SCAN", "program": "dft", "known_error": "On insulators without a U in our tests, it told rightly whether a magnet has a net moment or is an antiferromagnet in 124 of 135, missed measured ordered moments by 0.4 μB on average, and gave an order to 9 of 22 that really have none. Its competing phases and elements may have used any of our builds. Put on one zero, their energies agreed within 0.13 meV per atom in nine of ten, but about one magnetic run in fifty ended in another state."}, "notes": ["The moments are spins alone, and a site's is that within a sphere whose radius is about 0.4 of its atom's shortest bond.", "A label such as F1 counts that element's sites, in the structure's order."], "caution": "Some of these results are doubtful; see the notes after them.", "values": {"magnetic_order": "antiferromagnetic", "kind_of_order_is_decided_in_this_method": true, "net_moment_μB_per_formula_unit": 0.0, "site_moments_μB": {"Ag": [0.44, -0.44], "Cr": [0.8, -0.8], "F1": [0.05, -0.05], "F3": [0.04, -0.04]}, "list_of_orders": [{"order": "the ground state's order (spins opposed in all of the Ag–Cr pairs at 3.39 Å, all of the Ag–Ag pairs at 3.85 Å, all of the Ag–Cr pairs at 3.89 Å and none at 4.00 Å)", "energy_meV_per_magnetic_atom": -44}, {"order": "spins opposed in all of the Ag–Cr pairs at 3.39 Å, all of the Ag–Ag pairs at 3.85 Å, half of the Ag–Cr pairs at 3.89 Å and none at 4.00 Å", "energy_meV_per_magnetic_atom": -42}, {"order": "spins opposed in all of the Ag–Cr pairs at 3.39 Å, all of the Ag–Ag pairs at 3.85 Å, none of the Ag–Cr pairs at 3.89 Å and none at 4.00 Å", "energy_meV_per_magnetic_atom": -39}, {"order": "parallel spins (0.1 μB on Ag)", "energy_meV_per_magnetic_atom": 0}]}, "structure": {"cell": {"a": 7.7, "b": 6.898, "c": 9.876}, "sites": [["Ag", "4c", 0.1489, 0.25, 0.2419], ["Cr", "4c", 0.3062, 0.25, 0.5624], ["F", "4c", 0.1066, 0.25, 0.6357], ["F", "4c", 0.4019, 0.25, 0.1865], ["F", "4c", 0.5144, 0.25, 0.4898], ["F", "8d", 0.1199, 0.5667, 0.1784], ["F", "8d", 0.2418, 0.0711, 0.4425]], "relaxed_in": "r²SCAN", "starting_structure": "a guess, made by putting other elements into another crystal's structure, and relaxing or resizing it with learned potentials"}, "ground_state": {"method": "r²SCAN", "program": "dft", "energy_above_hull_meV_per_atom": 10}, "notes_on_the_results": {"notes": ["By their coarse meshes of k-points, the list's energies can be several meV off.", "Spins are opposed in all of the Ag–Cr pairs at 3.39 Å and in all of the Ag–Ag pairs at 3.85 Å. The pairs that F bridges at over 140° are Ag–F–Ag at 3.85 Å (144°), all opposed; and Ag–F–Cr at 3.89 Å (145°), all opposed.", "This is the lowest state found from 69 collinear starts. The list's distances and energies, per Ag or Cr atom, are from rougher runs with fewer k-points, on one structure close to the final one. With the two compared states relaxed and with the full k-points, this state lies 38 meV per Ag or Cr atom below parallel spins. The list leaves out further states, from −20 up. In the list, the state at 0 is a metal.", "Without a U, the gap in r²SCAN of a compound with moments on an open d shell can be several times too narrow."]}}